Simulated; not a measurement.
{"material": "P6/mmm TiB₂(10-11) on Pnma GeS(100)", "family": "metals on semiconductors and insulators", "design": {"substrate": "GeS", "film": "TiB2", "fit": 1}, "method": "One abrupt interface between two stoichiometric slabs in vacuum, at 0 K, with the film strained to the substrate. Indices are on the axes of each space group's standard setting. Each crystal was relaxed beforehand in r²SCAN+rVV10 in VASP. The learned potential PET-MAD ranked its faces and endings, and with D3 chose the arrangement, and but for magnetic metals and some other magnets set the film's thinning and inner displacements and each slab's far face, which DFT holds as they are. r²SCAN+rVV10 in our DFT code (PAW, 480 eV, dipole correction) relaxed up to 6 Å on each side of the interface, and the same atoms of each slab alone, for up to three pairs of endings. The values are those of the pair with the highest work of separation less the cost of its two cuts, which is the potential's less what the bare slabs gain in DFT. Band edges are those of the unstrained bulk crystals in HSE06, plus any spin–orbit shift from r²SCAN in VASP, lined up by the atoms' potentials in each slab's middle, and followed to the interface along any field there.", "check_against_measurements": {"summary": "The barriers were compared with published measurements on 249 pairs, whatever face was measured and with a pair's two barriers related by its measured gap, and were 0.45 eV off for electrons and 0.53 for holes (root mean square), with the largest misses on wide gaps. Their differences between two substrates under one metal beat predicting none, though for electrons only narrowly without the gaps of over 5 eV, but those between two metals on one substrate didn't: they were 0.44 eV off against 0.38, though 70% of those measured at 0.2 eV or more had the right sign. The works were compared with those of 62 pairs, mostly from liquid drops on ceramics or glass and then raised by 28% (the median by which the solid metals' calculated surface energies exceed their liquids' measured surface tensions), and were 0.76 J/m² too high on average, most of all on nitrides, SiC and diamond, and their differences were worse than predicting none (1.04 against 0.54 J/m²). The dipole is unchecked. Where two metals' barriers were calculated to differ by 0.65 eV or more, the measured difference was typically a third of that, so a ranking of metals is the calculation's, and may not hold in real contacts. The 25 electron barriers that were calculated at 0.6 eV or less, with 1.5 eV or more for holes, were 0.5 eV too low on average. About a fifth of the library was added after this comparison: most of its magnets, ordered alloys and semimetals, every crystal of over 24 atoms, and those with Pr, Nd or a noble gas. Eleven electron barriers with those metals, seven of them Cr's, were then 0.77 eV off, or 0.43 without Cr on BN, which was 2.2 eV too low. Three more were stopped unfinished.", "properties": {"electron barrier": {"bar": "missed, with an error in a change of substrate of 0.63 eV, against a bar of 0.40 and 1.31 for predicting no change", "least_change_taken_as_resolved": "0.65 eV"}, "hole barrier": {"bar": "missed, with an error in a change of substrate of 0.80 eV, against a bar of 0.40 and 1.71 for predicting no change", "least_change_taken_as_resolved": "0.8 eV"}}, "failed": {"a barrier's change between two metals on one substrate": "an error of 0.44 eV, against a bar of 0.40 and 0.38 for predicting no change", "work of separation": "an error in a change of 1.04 J/m², against a bar of 0.45 and 0.54 for predicting no change"}}, "known_limit": "Against measurements of liquid metals on crystals with a gap, this method's works of separation did worse than predicting no change. They are those of ideal, clean faces, and can be many times the measured ones, above all on diamond, SiC and nitrides.", "warnings": ["Nothing tests how far the two crystals would react in time, or whether this interface could be grown. Other faces, endings or oxygen contents can give very different values."], "caution": "Some of these results are doubtful; see the notes after them.", "substrate": {"formula": "GeS", "space_group": "Pnma", "lattice_lengths_A": [10.519, 3.602, 4.409], "face": "(100)", "cells_in_the_ending": 1, "outer_planes_before_relaxing": "GeS, GeS at 2.5 Å", "on_the_relaxed_bare_face": "each element's outermost atom lies at a depth of 0.0 Å for Ge and 0.3 Å for S", "hse06_gap_eV": 1.69, "r2scan_rvv10_gap_without_spin_orbit_coupling_eV": 1.3, "spin_orbit_coupling_included": true, "bare_ionisation_energy_eV": 5.16, "bare_electron_affinity_eV": 3.47}, "film": {"formula": "TiB2", "space_group": "P6/mmm", "lattice_lengths_A": [3.026, 3.026, 3.219], "face": "(10-11)", "cells_in_the_ending": 1, "outer_planes_before_relaxing": "B, Ti at 0.3 Å, B at 0.7 Å, B at 2.0 Å", "on_the_relaxed_bare_face": "each element's outermost atom lies at a depth of 0.0 Å for B and 0.3 Å for Ti", "note": "The lattice lengths are the unstrained crystal's, and the bare levels the strained film's.", "bare_work_function_eV": 4.6}, "fit": "5 cells of TiB₂(10-11) on 4 of GeS(100), with [10-1-2] along [021], in 63.5 Å² and 170 atoms; the film is strained by +3.4% and −2.2% in the plane and +0.1% along its normal", "values": {"electron_barrier_eV": 0.99, "hole_barrier_eV": 0.7, "work_of_separation_J_per_m2": 1.27, "shortest_distance_across_A": 1.83, "interface_dipole_eV": 0.14}, "standard_errors": {}, "definitions": {"electron_barrier_eV": "The substrate's conduction edge less the Fermi level.", "hole_barrier_eV": "The Fermi level less the substrate's valence edge.", "work_of_separation_J_per_m2": "The energy to part the interface into two relaxed slabs, with the film still strained.", "shortest_distance_across_A": "The shortest distance between an atom of the substrate and one of the film.", "interface_dipole_eV": "How far joining raises the film's levels against the substrate's, from where a common vacuum level puts them."}, "search": ["the learned potential PET-MAD, with D3's dispersion, relaxed 32 placings, and has a work of separation of 1.61 J/m² for this one", "GeS ends, before relaxing and in one cell of its face, in GeS, GeS at 2.5 Å", "TiB₂ ends, before relaxing and in one cell of its face, in B, Ti at 0.3 Å, B at 0.7 Å, B at 2.0 Å"], "other_endings": [], "bonding": "shortest distance across 1.83 Å (B–S, the film's atom first); contacts within 1.17 times their covalent radii and 0.7 Å of both atoms' shortest: B–S 1.6 per nm² at 1.83 Å, B–Ge 6.3 per nm² at 2.17–2.39 Å, Ti–S 6.3 per nm² at 2.43–2.84 Å, Ti–Ge 6.3 per nm² at 2.48–3.05 Å", "structure": {"cell_A": [[7.204, 4.409, 0.0], [-7.204, 4.409, 0.0], [0.0, 0.0, 50.4]], "symbols": "Ge S S Ge Ge S S Ge Ge S S Ge Ge S S Ge Ge S S Ge Ge S S Ge Ge S S Ge Ge S S Ge Ge S S Ge Ge S S Ge Ge S S Ge Ge S S Ge Ge S S Ge Ge S S Ge Ge S S Ge Ge S S Ge Ge S S Ge Ge S S Ge Ge S S Ge Ge S S Ge B Ti B B Ti B B Ti B B Ti B B Ti B B Ti B B Ti B B Ti B B Ti B B Ti B B Ti B B Ti B B Ti B B Ti B B Ti B B Ti B B Ti B B Ti B B Ti B B Ti B B Ti B B Ti B B Ti B B Ti B B Ti B B Ti B B Ti B B Ti B B Ti B B Ti B", "substrate_atoms": 80, "positions_from_the_learned_potential_A": [[-0.9, 7.06, 6.64], [4.5, 4.25, 6.95], [-0.9, 6.47, 8.98], [-2.7, 4.87, 9.28], [-0.9, 8.24, 12.0], [-2.7, 6.64, 12.3], [-0.9, 4.44, 14.37], [-2.7, 6.03, 14.67], [-0.9, 7.19, 17.26], [4.5, 4.38, 17.56], [-0.9, 6.58, 19.63], [-2.7, 4.99, 19.92], [-0.9, 8.24, 22.52], [-2.7, 6.64, 22.82], [-0.9, 4.44, 24.89], [-2.7, 6.03, 25.18], [-0.89, 7.61, 27.41], [4.54, 4.61, 28.02], [-0.76, 7.46, 30.74], [-2.77, 5.96, 31.0], [2.7, 2.65, 6.64], [0.9, 4.25, 6.95], [2.7, 2.06, 8.98], [-6.3, 4.87, 9.28], [2.7, 3.83, 12.0], [0.9, 2.24, 12.3], [-4.5, 4.44, 14.37], [0.9, 1.63, 14.67], [2.7, 2.78, 17.26], [0.9, 4.38, 17.56], [2.7, 2.17, 19.63], [0.9, 0.58, 19.92], [2.7, 3.83, 22.52], [0.9, 2.24, 22.82], [-4.5, 4.44, 24.89], [0.9, 1.63, 25.18], [2.66, 3.14, 27.93], [0.81, 4.59, 28.12], [2.71, 3.08, 30.62], [-0.56, 1.07, 30.93], [2.7, 7.06, 6.64], [-6.3, 4.25, 6.95], [2.7, 6.47, 8.98], [0.9, 4.87, 9.28], [-4.5, 3.83, 12.0], [0.9, 6.64, 12.3], [2.7, 4.44, 14.37], [0.9, 6.03, 14.67], [-4.5, 2.78, 17.26], [-6.3, 4.38, 17.56], [2.7, 6.58, 19.63], [0.9, 4.99, 19.92], [-4.5, 3.83, 22.52], [0.9, 6.64, 22.82], [2.7, 4.44, 24.89], [0.9, 6.03, 25.18], [-4.49, 3.04, 27.57], [-6.26, 4.53, 28.01], [2.79, 6.78, 30.08], [1.01, 6.18, 31.28], [-0.9, 2.65, 6.64], [-2.7, 4.25, 6.95], [-0.9, 2.06, 8.98], [4.51, 4.87, 9.28], [-0.9, 3.83, 12.0], [-2.7, 2.24, 12.3], [6.3, 4.44, 14.37], [4.5, 6.03, 14.67], [-0.9, 2.78, 17.26], [-2.7, 4.38, 17.56], [-0.9, 2.17, 19.63], [4.5, 4.99, 19.92], [-0.9, 3.83, 22.52], [-2.7, 2.24, 22.82], [6.3, 4.44, 24.89], [4.5, 6.03, 25.18], [-0.89, 3.18, 27.42], [-2.69, 4.51, 28.04], [-1.94, 3.31, 31.63], [3.93, 5.03, 31.11], [-4.88, 3.25, 43.76], [-4.14, 5.47, 43.46], [-6.15, 4.25, 43.29], [0.11, 8.07, 41.82], [-4.82, 3.3, 41.46], [0.35, 6.46, 41.15], [-4.92, 5.0, 39.78], [0.24, 8.16, 39.46], [-4.69, 3.39, 39.12], [1.56, 7.2, 37.77], [-4.8, 5.08, 37.42], [0.36, 8.24, 37.1], [-3.48, 4.14, 35.73], [1.68, 7.3, 35.43], [-4.7, 5.16, 35.04], [-5.63, 4.58, 33.55], [-3.33, 4.19, 33.43], [1.78, 7.35, 33.1], [0.88, 1.48, 43.76], [1.62, 3.7, 43.46], [-0.39, 2.48, 43.29], [-1.33, 1.9, 41.82], [0.95, 1.54, 41.46], [6.11, 4.7, 41.15], [0.84, 3.23, 39.78], [-1.2, 1.99, 39.46], [1.08, 1.62, 39.12], [0.12, 1.03, 37.77], [0.96, 3.31, 37.43], [-1.08, 2.06, 37.1], [2.29, 2.36, 35.72], [0.24, 1.11, 35.39], [1.09, 3.38, 35.07], [0.17, 2.82, 33.66], [2.44, 2.46, 33.3], [0.32, 1.21, 33.02], [-2.0, 6.77, 43.76], [5.94, 4.59, 43.46], [3.93, 3.37, 43.29], [2.99, 2.78, 41.82], [-1.93, 6.83, 41.46], [-3.98, 5.58, 41.15], [5.16, 4.12, 39.78], [3.12, 2.87, 39.46], [-1.8, 6.91, 39.12], [-2.76, 6.32, 37.77], [5.28, 4.2, 37.43], [3.24, 2.95, 37.09], [-0.59, 7.66, 35.74], [-2.64, 6.41, 35.42], [5.41, 4.26, 35.06], [4.44, 3.68, 33.69], [-0.47, 7.75, 33.31], [-2.56, 6.45, 33.15], [-0.56, 4.13, 43.76], [0.18, 6.35, 43.46], [-1.83, 5.13, 43.29], [-2.77, 4.55, 41.82], [-0.49, 4.18, 41.46], [-2.54, 2.93, 41.15], [-0.6, 5.88, 39.78], [-2.64, 4.63, 39.46], [-0.36, 4.27, 39.12], [-1.32, 3.68, 37.77], [-0.48, 5.96, 37.44], [-2.52, 4.71, 37.1], [0.85, 5.0, 35.76], [-1.19, 3.76, 35.42], [-0.36, 6.04, 35.08], [-1.29, 5.48, 33.7], [1.0, 5.1, 33.49], [-0.99, 3.9, 33.09], [3.76, 5.01, 43.76], [-2.7, 2.82, 43.46], [2.49, 6.01, 43.29], [1.55, 5.43, 41.82], [3.83, 5.06, 41.46], [1.79, 3.82, 41.15], [-3.48, 2.35, 39.78], [1.68, 5.51, 39.46], [3.96, 5.15, 39.12], [3.0, 4.56, 37.77], [-3.36, 2.44, 37.44], [1.8, 5.59, 37.11], [-2.03, 1.48, 35.74], [3.13, 4.65, 35.41], [-3.23, 2.53, 35.08], [3.0, 6.36, 33.73], [-1.94, 1.56, 33.42], [3.25, 4.78, 33.12]], "relaxed_positions_A": [[-0.9, 7.06, 6.64], [4.5, 4.25, 6.95], [-0.9, 6.47, 8.98], [-2.7, 4.87, 9.28], [-0.9, 8.24, 12.0], [-2.7, 6.64, 12.3], [-0.9, 4.44, 14.37], [-2.7, 6.03, 14.67], [-0.9, 7.19, 17.26], [4.5, 4.38, 17.56], [-0.9, 6.58, 19.63], [-2.7, 4.99, 19.92], [-0.9, 8.24, 22.52], [-2.7, 6.64, 22.82], [-0.9, 4.44, 24.89], [-2.7, 6.03, 25.18], [-0.87, 7.62, 27.3], [4.55, 4.6, 27.97], [-0.68, 7.53, 30.69], [-2.63, 5.99, 30.94], [2.7, 2.65, 6.64], [0.9, 4.25, 6.95], [2.7, 2.06, 8.98], [-6.3, 4.87, 9.28], [2.7, 3.83, 12.0], [0.9, 2.24, 12.3], [-4.5, 4.44, 14.37], [0.9, 1.63, 14.67], [2.7, 2.78, 17.26], [0.9, 4.38, 17.56], [2.7, 2.17, 19.63], [0.9, 0.58, 19.92], [2.7, 3.83, 22.52], [0.9, 2.24, 22.82], [-4.5, 4.44, 24.89], [0.9, 1.63, 25.18], [2.67, 3.12, 27.87], [0.82, 4.59, 28.07], [2.78, 3.05, 30.55], [-0.53, 1.11, 30.93], [2.7, 7.06, 6.64], [-6.3, 4.25, 6.95], [2.7, 6.47, 8.98], [0.9, 4.87, 9.28], [-4.5, 3.83, 12.0], [0.9, 6.64, 12.3], [2.7, 4.44, 14.37], [0.9, 6.03, 14.67], [-4.5, 2.78, 17.26], [-6.3, 4.38, 17.56], [2.7, 6.58, 19.63], [0.9, 4.99, 19.92], [-4.5, 3.83, 22.52], [0.9, 6.64, 22.82], [2.7, 4.44, 24.89], [0.9, 6.03, 25.18], [-4.48, 3.08, 27.4], [-6.26, 4.53, 27.96], [2.8, 6.73, 30.02], [1.01, 6.1, 31.21], [-0.9, 2.65, 6.64], [-2.7, 4.25, 6.95], [-0.9, 2.06, 8.98], [4.51, 4.87, 9.28], [-0.9, 3.83, 12.0], [-2.7, 2.24, 12.3], [6.3, 4.44, 14.37], [4.5, 6.03, 14.67], [-0.9, 2.78, 17.26], [-2.7, 4.38, 17.56], [-0.9, 2.17, 19.63], [4.5, 4.99, 19.92], [-0.9, 3.83, 22.52], [-2.7, 2.24, 22.82], [6.3, 4.44, 24.89], [4.5, 6.03, 25.18], [-0.88, 3.2, 27.34], [-2.69, 4.51, 27.99], [-1.97, 3.34, 31.63], [3.97, 5.03, 31.04], [-4.91, 3.23, 43.77], [-4.17, 5.45, 43.46], [-6.18, 4.23, 43.3], [0.08, 8.06, 41.83], [-4.84, 3.29, 41.47], [0.32, 6.45, 41.16], [-4.95, 4.98, 39.79], [0.21, 8.14, 39.47], [-4.71, 3.37, 39.12], [1.54, 7.19, 37.77], [-4.82, 5.07, 37.43], [0.33, 8.23, 37.1], [-3.5, 4.13, 35.73], [1.66, 7.3, 35.42], [-4.72, 5.17, 35.03], [-5.65, 4.58, 33.55], [-3.36, 4.21, 33.42], [1.77, 7.34, 33.11], [0.85, 1.47, 43.77], [1.59, 3.69, 43.46], [-0.42, 2.47, 43.3], [-1.36, 1.89, 41.83], [0.92, 1.52, 41.47], [6.08, 4.68, 41.16], [0.81, 3.22, 39.79], [-1.23, 1.97, 39.47], [1.05, 1.61, 39.12], [0.09, 1.02, 37.77], [0.94, 3.3, 37.43], [-1.11, 2.06, 37.09], [2.27, 2.35, 35.72], [0.22, 1.11, 35.38], [1.08, 3.38, 35.06], [0.14, 2.81, 33.68], [2.43, 2.48, 33.31], [0.31, 1.22, 33.01], [-2.03, 6.76, 43.77], [5.92, 4.57, 43.46], [3.91, 3.35, 43.3], [2.97, 2.77, 41.83], [-1.96, 6.81, 41.47], [-4.0, 5.57, 41.16], [5.14, 4.1, 39.79], [3.09, 2.85, 39.47], [-1.83, 6.9, 39.12], [-2.79, 6.31, 37.77], [5.26, 4.19, 37.43], [3.21, 2.94, 37.1], [-0.61, 7.66, 35.73], [-2.66, 6.4, 35.41], [5.39, 4.27, 35.05], [4.43, 3.68, 33.69], [-0.48, 7.74, 33.31], [-2.56, 6.46, 33.12], [-0.59, 4.11, 43.77], [0.15, 6.33, 43.46], [-1.86, 5.12, 43.3], [-2.8, 4.53, 41.83], [-0.52, 4.17, 41.47], [-2.56, 2.92, 41.16], [-0.63, 5.86, 39.79], [-2.67, 4.62, 39.47], [-0.39, 4.25, 39.12], [-1.35, 3.66, 37.77], [-0.5, 5.95, 37.44], [-2.55, 4.7, 37.1], [0.83, 5.0, 35.75], [-1.21, 3.76, 35.4], [-0.37, 6.05, 35.07], [-1.3, 5.48, 33.7], [0.99, 5.1, 33.48], [-1.0, 3.91, 33.07], [3.73, 5.0, 43.77], [-2.73, 2.81, 43.46], [2.46, 6.0, 43.3], [1.53, 5.41, 41.83], [3.8, 5.05, 41.47], [1.76, 3.8, 41.16], [-3.51, 2.34, 39.79], [1.65, 5.5, 39.47], [3.93, 5.13, 39.12], [2.98, 4.54, 37.77], [-3.38, 2.43, 37.43], [1.78, 5.58, 37.11], [-2.05, 1.47, 35.73], [3.12, 4.64, 35.4], [-3.26, 2.53, 35.07], [2.98, 6.36, 33.72], [-1.95, 1.56, 33.41], [3.24, 4.78, 33.07]], "largest_force_eV_per_A": 0.032}, "notes_on_the_results": {"warnings": ["The joined cell has rearranged, moving an atom of S in GeS by 2.2 Å, and another search could end elsewhere."]}, "run_times": ["structure search with the learned potential PET-MAD and D3 (170 atoms): 294 s on 16 vCPUs (Intel Xeon).", "r²SCAN+rVV10 potentials and edges of a bulk crystal in our DFT code (8 atoms): 6 s on 16 vCPUs (Intel Xeon).", "HSE06 band edges of a bulk crystal in our DFT code (8 atoms): 6 s on 16 vCPUs (AMD EPYC).", "r²SCAN+rVV10 relaxation of a slab in our DFT code, 3 runs (80 to 170 atoms): 66 to 474 s each on 16 vCPUs (Intel Xeon).", "r²SCAN+rVV10 single point of a slab in our DFT code, 3 runs (80 to 170 atoms): 74 to 374 s each on 16 vCPUs (Intel Xeon)."]}